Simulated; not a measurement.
{"material": "P6₃mc GaN(11-20) on Ibam Na₃AgO₂(001)", "family": "junctions of semiconductors and insulators", "design": {"substrate": "Na3AgO2", "film": "GaN", "fit": 1}, "method": "One abrupt interface between two stoichiometric slabs in vacuum, at 0 K, with the film strained to the substrate. Indices are on the axes of each space group's standard setting. Each crystal was relaxed beforehand in r²SCAN+rVV10 in VASP. The learned potential PET-MAD ranked its faces and endings, and with D3 chose the arrangement, and but for magnetic metals and some other magnets set the film's thinning and inner displacements and each slab's far face, which DFT holds as they are. r²SCAN+rVV10 in our DFT code (PAW, 480 eV, dipole correction) relaxed up to 6 Å on each side of the interface, and the same atoms of each slab alone, for up to three pairs of endings. The values are those of the pair with the highest work of separation less the cost of its two cuts, which is the potential's less what the bare slabs gain in DFT. Band edges are those of the unstrained bulk crystals in HSE06, plus any spin–orbit shift from r²SCAN in VASP, lined up by the atoms' potentials in each slab's middle, and followed to the interface along any field there.", "check_against_measurements": {"summary": "The valence offsets were compared with published measurements on 103 pairs, whatever face was measured, and the conduction offsets on 40, many of them derived from measured gaps. They were 0.91 and 0.93 eV off (root mean square). Half of the valence offsets were within 0.38 eV, but 19 missed by over 1 eV, and the worst by 3.9 eV. Sorted afterwards, those with a face that is said to be made neutral by a partly filled plane, or with a warning of a field, did no better than predicting no change, and those with a gap of over 6 eV were about 1.2 eV off. The work and the dipole are unchecked. About a fifth of the library was added after this comparison: most of its magnets, ordered alloys and semimetals, every crystal of over 24 atoms, and those with Pr, Nd or a noble gas.", "properties": {"valence offset": {"bar": "missed, with a mean error in a change of 0.92 eV, against a bar of 0.35 and 1.76 for predicting no change", "least_change_taken_as_resolved": "0.95 eV"}, "conduction offset": {"bar": "missed, with a mean error in a change of 0.70 eV, against a bar of 0.35 and 1.42 for predicting no change", "least_change_taken_as_resolved": "0.95 eV"}}}, "known_limit": "Our DFT code often warns that a k-mesh, which is shifted off Γ, lacks the crystal's symmetry. For 107 bulk crystals with that warning, the HSE06 gaps were within 0.1 eV of VASP's. Its effect on the slabs is untested.", "warnings": ["Nothing tests how far the two crystals would react in time, or whether this interface could be grown. Other faces, endings or oxygen contents can give very different values."], "caution": "Some of these results are doubtful; see the notes after them.", "substrate": {"formula": "Na3AgO2", "space_group": "Ibam", "lattice_lengths_A": [5.398, 10.775, 5.832], "face": "(001)", "cells_in_the_ending": 1, "outer_planes_before_relaxing": "Na₃, Ag₂O₄ at 1.5 Å, Na₆ at 2.9 Å (the cut goes through a plane of Na₆, and leaves it partly filled, with Na₃)", "on_the_relaxed_bare_face": "each element's outermost atom lies at a depth of 0.0 Å for Na, 1.1 Å for Ag and 1.2 Å for O", "hse06_gap_eV": 2.29, "r2scan_rvv10_gap_without_spin_orbit_coupling_eV": 1.51, "spin_orbit_coupling_included": true, "bare_ionisation_energy_eV": 2.64, "bare_electron_affinity_eV": 0.35}, "film": {"formula": "GaN", "space_group": "P6_3mc", "lattice_lengths_A": [3.182, 3.182, 5.183], "face": "(11-20)", "cells_in_the_ending": 1, "outer_planes_before_relaxing": "Ga₂N₂, Ga₂N₂ at 1.6 Å", "on_the_relaxed_bare_face": "each element's outermost atom lies at a depth of 0.0 Å for N and 0.2 Å for Ga", "note": "The lattice lengths are the unstrained crystal's, and the bare levels the strained film's.", "hse06_gap_eV": 3.2, "r2scan_rvv10_gap_without_spin_orbit_coupling_eV": 2.32, "spin_orbit_coupling_included": true, "bare_ionisation_energy_eV": 6.65, "bare_electron_affinity_eV": 3.45}, "fit": "2 cells of GaN(11-20) on 1 of Na₃AgO₂(001), with [1-100] along [100], in 58.2 Å² and 192 atoms; the film is strained by +4.0% and −2.1% in the plane and −0.1% along its normal", "values": {"valence_offset_eV": -0.39, "conduction_offset_eV": 0.51, "work_of_separation_J_per_m2": 1.6, "shortest_distance_across_A": 1.92, "interface_dipole_eV": 3.62, "alignment": "straddling (type I), with the lower conduction edge in Na₃AgO₂ and the higher valence edge in Na₃AgO₂"}, "standard_errors": {}, "definitions": {"valence_offset_eV": "The film's valence edge less the substrate's.", "conduction_offset_eV": "The film's conduction edge less the substrate's.", "work_of_separation_J_per_m2": "The energy to part the interface into two relaxed slabs, with the film still strained.", "shortest_distance_across_A": "The shortest distance between an atom of the substrate and one of the film.", "interface_dipole_eV": "How far joining raises the film's levels against the substrate's, from where a common vacuum level puts them."}, "search": ["the learned potential PET-MAD, with D3's dispersion, relaxed 32 placings, and has a work of separation of 1.68 J/m² for this one", "Na₃AgO₂ ends, before relaxing and in one cell of its face, in Na₃, Ag₂O₄ at 1.5 Å, Na₆ at 2.9 Å (the cut goes through a plane of Na₆, and leaves it partly filled, with Na₃)", "GaN ends, before relaxing and in one cell of its face, in Ga₂N₂, Ga₂N₂ at 1.6 Å"], "other_endings": [], "bonding": "shortest distance across 1.92 Å (Ga–O, the film's atom first); contacts within 1.17 times their covalent radii and 0.7 Å of both atoms' shortest: Ga–O 5.2 per nm² at 1.92–2.00 Å, N–Na 12.0 per nm² at 2.27–2.67 Å, Ga–Na 8.6 per nm² at 2.55–2.82 Å, Ga–Ag 1.7 per nm² at 2.79 Å", "structure": {"cell_A": [[5.398, 0.0, 0.0], [0.0, 10.775, 0.0], [0.0, 0.0, 56.0]], "symbols": "Na Na Na Ag Ag O O O O Na Na Na Na Na Na Ag Ag O O O O Na Na Na Na Na Na Ag Ag O O O O Na Na Na Na Na Na Ag Ag O O O O Na Na Na Na Na Na Ag Ag O O O O Na Na Na Na Na Na Ag Ag O O O O Na Na Na Na Na Na Ag Ag O O O O Na Na Na Na Na Na Ag Ag O O O O Na Na Na Ga Ga N N Ga Ga N N Ga Ga N N Ga Ga N N Ga Ga N N Ga Ga N N Ga Ga N N Ga Ga N N Ga Ga N N Ga Ga N N Ga Ga N N Ga Ga N N Ga Ga N N Ga Ga N N Ga Ga N N Ga Ga N N Ga Ga N N Ga Ga N N Ga Ga N N Ga Ga N N Ga Ga N N Ga Ga N N Ga Ga N N Ga Ga N N", "substrate_atoms": 96, "positions_from_the_learned_potential_A": [[2.69, 5.38, 7.46], [0.51, 8.64, 7.6], [4.89, 2.13, 7.6], [2.7, 10.77, 8.59], [5.4, 5.38, 8.63], [1.22, 1.41, 8.76], [4.18, 9.36, 8.76], [3.95, 3.95, 8.68], [1.44, 6.82, 8.68], [0.0, 10.77, 10.1], [2.7, 5.38, 10.21], [0.06, 2.81, 10.2], [2.72, 2.58, 10.02], [5.34, 7.96, 10.2], [2.68, 8.19, 10.02], [5.4, 5.39, 11.59], [2.7, 10.77, 11.56], [3.9, 6.83, 11.59], [1.5, 3.94, 11.59], [1.22, 9.3, 11.57], [4.18, 1.47, 11.57], [2.7, 5.39, 13.03], [0.0, 0.0, 13.03], [2.7, 8.19, 13.03], [0.0, 7.97, 13.03], [2.7, 2.59, 13.03], [0.0, 2.8, 13.03], [2.7, 0.0, 14.49], [0.0, 5.39, 14.49], [1.21, 1.46, 14.49], [4.19, 9.31, 14.49], [3.91, 3.93, 14.49], [1.49, 6.85, 14.49], [0.0, 0.0, 15.95], [2.7, 5.39, 15.95], [0.0, 2.8, 15.95], [2.7, 2.59, 15.95], [0.0, 7.97, 15.95], [2.7, 8.19, 15.95], [0.0, 5.39, 17.4], [2.7, 0.0, 17.4], [3.91, 6.85, 17.4], [1.49, 3.93, 17.4], [1.21, 9.31, 17.4], [4.19, 1.46, 17.4], [2.7, 5.39, 18.86], [0.0, 0.0, 18.86], [2.7, 8.19, 18.86], [0.0, 7.97, 18.86], [2.7, 2.59, 18.86], [0.0, 2.8, 18.86], [2.7, 0.0, 20.32], [0.0, 5.39, 20.32], [1.21, 1.46, 20.32], [4.19, 9.31, 20.32], [3.91, 3.93, 20.32], [1.49, 6.85, 20.32], [0.0, 0.0, 21.78], [2.7, 5.39, 21.78], [0.0, 2.8, 21.78], [2.7, 2.59, 21.78], [0.0, 7.97, 21.78], [2.7, 8.19, 21.78], [0.0, 5.39, 23.24], [2.7, 0.0, 23.24], [3.91, 6.85, 23.24], [1.49, 3.93, 23.24], [1.21, 9.31, 23.24], [4.19, 1.46, 23.24], [2.7, 5.39, 24.69], [0.0, 0.0, 24.69], [2.7, 8.19, 24.69], [0.0, 7.97, 24.69], [2.7, 2.59, 24.69], [0.0, 2.8, 24.69], [2.71, 0.02, 26.2], [5.38, 5.36, 26.08], [1.22, 1.47, 26.21], [4.2, 9.34, 26.17], [3.9, 3.87, 26.17], [1.45, 6.84, 26.07], [5.37, 10.71, 27.82], [2.64, 5.36, 27.43], [0.04, 2.75, 27.76], [2.7, 2.55, 27.6], [0.06, 7.97, 27.67], [2.67, 8.21, 27.46], [5.37, 5.4, 28.84], [2.61, 0.14, 29.19], [3.84, 6.78, 28.66], [1.52, 3.98, 29.22], [1.37, 9.23, 29.16], [4.26, 1.44, 29.18], [3.3, 8.31, 30.05], [2.61, 5.65, 30.11], [3.15, 2.88, 30.25], [3.58, 3.61, 48.32], [2.16, 0.92, 48.32], [3.78, 1.8, 48.54], [1.96, 9.88, 48.54], [1.05, 3.76, 47.0], [4.68, 1.06, 47.0], [1.08, 1.77, 46.97], [4.66, 9.85, 46.97], [3.77, 3.75, 45.35], [1.97, 1.06, 45.35], [3.79, 1.76, 45.38], [1.95, 9.84, 45.38], [1.07, 3.76, 43.79], [4.66, 1.06, 43.78], [1.08, 1.77, 43.78], [4.66, 9.85, 43.79], [3.77, 3.76, 42.2], [1.97, 1.06, 42.19], [3.78, 1.77, 42.19], [1.96, 9.85, 42.2], [1.07, 3.76, 40.6], [4.66, 1.06, 40.6], [1.08, 1.77, 40.6], [4.66, 9.85, 40.6], [3.77, 3.76, 39.01], [1.97, 1.06, 39.01], [3.78, 1.77, 39.01], [1.96, 9.85, 39.01], [1.07, 3.76, 37.42], [4.66, 1.06, 37.42], [1.08, 1.77, 37.42], [4.66, 9.85, 37.42], [3.76, 3.74, 35.86], [1.97, 1.06, 35.83], [3.78, 1.76, 35.82], [1.95, 9.85, 35.83], [1.06, 3.74, 34.23], [4.67, 1.07, 34.21], [1.1, 1.75, 34.23], [4.65, 9.85, 34.27], [3.73, 3.73, 32.75], [1.99, 1.03, 32.61], [3.81, 1.75, 32.57], [1.93, 9.81, 32.6], [0.84, 3.58, 31.06], [4.84, 0.91, 30.98], [1.14, 1.72, 31.07], [4.6, 9.82, 31.11], [3.58, 9.0, 48.32], [2.16, 6.31, 48.32], [3.78, 7.18, 48.54], [1.96, 4.49, 48.54], [1.05, 9.15, 47.0], [4.68, 6.45, 47.0], [1.08, 7.15, 46.97], [4.66, 4.46, 46.97], [3.77, 9.14, 45.35], [1.97, 6.44, 45.35], [3.79, 7.15, 45.38], [1.95, 4.45, 45.38], [1.07, 9.15, 43.79], [4.66, 6.45, 43.78], [1.08, 7.15, 43.78], [4.66, 4.46, 43.79], [3.77, 9.15, 42.2], [1.97, 6.45, 42.19], [3.78, 7.15, 42.19], [1.96, 4.46, 42.2], [1.07, 9.15, 40.6], [4.66, 6.45, 40.6], [1.08, 7.15, 40.6], [4.66, 4.46, 40.6], [3.77, 9.15, 39.01], [1.97, 6.45, 39.01], [3.78, 7.15, 39.01], [1.96, 4.46, 39.01], [1.07, 9.15, 37.42], [4.66, 6.45, 37.42], [1.08, 7.15, 37.42], [4.66, 4.46, 37.42], [3.76, 9.16, 35.85], [1.97, 6.44, 35.86], [3.77, 7.16, 35.86], [1.96, 4.45, 35.83], [1.07, 9.16, 34.22], [4.68, 6.45, 34.32], [1.09, 7.15, 34.29], [4.65, 4.46, 34.29], [3.76, 9.2, 32.69], [2.01, 6.45, 32.75], [3.81, 7.16, 32.69], [1.92, 4.44, 32.6], [0.9, 9.04, 31.01], [4.97, 6.28, 31.44], [1.17, 7.14, 31.16], [4.57, 4.47, 31.18]], "relaxed_positions_A": [[2.69, 5.38, 7.46], [0.51, 8.64, 7.6], [4.89, 2.13, 7.6], [2.7, 10.77, 8.59], [5.4, 5.38, 8.63], [1.22, 1.41, 8.76], [4.18, 9.36, 8.76], [3.95, 3.95, 8.68], [1.44, 6.82, 8.68], [0.0, 10.77, 10.1], [2.7, 5.38, 10.21], [0.06, 2.81, 10.2], [2.72, 2.58, 10.02], [5.34, 7.96, 10.2], [2.68, 8.19, 10.02], [5.4, 5.39, 11.59], [2.7, 10.77, 11.56], [3.9, 6.83, 11.59], [1.5, 3.94, 11.59], [1.22, 9.3, 11.57], [4.18, 1.47, 11.57], [2.7, 5.39, 13.03], [0.0, 0.0, 13.03], [2.7, 8.19, 13.03], [0.0, 7.97, 13.03], [2.7, 2.59, 13.03], [0.0, 2.8, 13.03], [2.7, 0.0, 14.49], [0.0, 5.39, 14.49], [1.21, 1.46, 14.49], [4.19, 9.31, 14.49], [3.91, 3.93, 14.49], [1.49, 6.85, 14.49], [0.0, 0.0, 15.95], [2.7, 5.39, 15.95], [0.0, 2.8, 15.95], [2.7, 2.59, 15.95], [0.0, 7.97, 15.95], [2.7, 8.19, 15.95], [0.0, 5.39, 17.4], [2.7, 0.0, 17.4], [3.91, 6.85, 17.4], [1.49, 3.93, 17.4], [1.21, 9.31, 17.4], [4.19, 1.46, 17.4], [2.7, 5.39, 18.86], [0.0, 0.0, 18.86], [2.7, 8.19, 18.86], [0.0, 7.97, 18.86], [2.7, 2.59, 18.86], [0.0, 2.8, 18.86], [2.7, 0.0, 20.32], [0.0, 5.39, 20.32], [1.21, 1.46, 20.32], [4.19, 9.31, 20.32], [3.91, 3.93, 20.32], [1.49, 6.85, 20.32], [0.0, 0.0, 21.78], [2.7, 5.39, 21.78], [0.0, 2.8, 21.78], [2.7, 2.59, 21.78], [0.0, 7.97, 21.78], [2.7, 8.19, 21.78], [0.0, 5.39, 23.24], [2.7, 0.0, 23.24], [3.91, 6.85, 23.24], [1.49, 3.93, 23.24], [1.21, 9.31, 23.24], [4.19, 1.46, 23.24], [2.7, 5.39, 24.69], [0.0, 0.0, 24.69], [2.7, 8.19, 24.69], [0.0, 7.97, 24.69], [2.7, 2.59, 24.69], [0.0, 2.8, 24.69], [2.71, 0.02, 26.2], [5.38, 5.36, 26.09], [1.21, 1.47, 26.21], [4.21, 9.34, 26.17], [3.9, 3.87, 26.17], [1.46, 6.84, 26.08], [5.38, 10.72, 27.83], [2.65, 5.36, 27.44], [0.06, 2.75, 27.77], [2.72, 2.54, 27.61], [0.05, 7.98, 27.68], [2.67, 8.21, 27.48], [5.38, 5.39, 28.83], [2.6, 0.14, 29.2], [3.86, 6.78, 28.7], [1.52, 3.97, 29.23], [1.36, 9.24, 29.17], [4.27, 1.44, 29.2], [3.27, 8.31, 30.07], [2.61, 5.65, 30.13], [3.15, 2.88, 30.26], [3.58, 3.61, 48.34], [2.16, 0.92, 48.34], [3.78, 1.79, 48.55], [1.96, 9.87, 48.55], [1.05, 3.76, 47.02], [4.68, 1.06, 47.02], [1.08, 1.77, 46.99], [4.66, 9.85, 46.99], [3.76, 3.75, 45.37], [1.97, 1.06, 45.37], [3.79, 1.76, 45.39], [1.95, 9.84, 45.39], [1.07, 3.76, 43.8], [4.66, 1.06, 43.8], [1.08, 1.77, 43.8], [4.66, 9.85, 43.8], [3.77, 3.76, 42.21], [1.96, 1.06, 42.21], [3.78, 1.77, 42.21], [1.96, 9.85, 42.21], [1.07, 3.76, 40.62], [4.66, 1.06, 40.62], [1.08, 1.77, 40.62], [4.66, 9.85, 40.62], [3.77, 3.76, 39.03], [1.96, 1.06, 39.03], [3.78, 1.77, 39.03], [1.96, 9.85, 39.03], [1.07, 3.76, 37.44], [4.66, 1.06, 37.44], [1.08, 1.77, 37.44], [4.66, 9.85, 37.44], [3.76, 3.74, 35.87], [1.96, 1.06, 35.84], [3.78, 1.76, 35.84], [1.95, 9.85, 35.84], [1.06, 3.74, 34.24], [4.67, 1.07, 34.22], [1.1, 1.75, 34.25], [4.65, 9.86, 34.3], [3.73, 3.73, 32.76], [1.99, 1.03, 32.63], [3.81, 1.75, 32.58], [1.92, 9.81, 32.61], [0.83, 3.58, 31.07], [4.85, 0.91, 30.99], [1.15, 1.72, 31.08], [4.59, 9.82, 31.13], [3.58, 9.0, 48.34], [2.16, 6.31, 48.34], [3.78, 7.18, 48.55], [1.96, 4.49, 48.55], [1.05, 9.15, 47.02], [4.68, 6.45, 47.02], [1.08, 7.15, 46.99], [4.66, 4.46, 46.99], [3.76, 9.14, 45.37], [1.97, 6.44, 45.37], [3.79, 7.15, 45.39], [1.95, 4.45, 45.39], [1.07, 9.15, 43.8], [4.66, 6.45, 43.8], [1.08, 7.15, 43.8], [4.66, 4.46, 43.8], [3.77, 9.15, 42.21], [1.96, 6.45, 42.21], [3.78, 7.15, 42.21], [1.96, 4.46, 42.21], [1.07, 9.15, 40.62], [4.66, 6.45, 40.62], [1.08, 7.15, 40.62], [4.66, 4.46, 40.62], [3.77, 9.15, 39.03], [1.96, 6.45, 39.03], [3.78, 7.15, 39.03], [1.96, 4.46, 39.03], [1.07, 9.15, 37.44], [4.66, 6.45, 37.44], [1.08, 7.15, 37.44], [4.66, 4.46, 37.44], [3.76, 9.16, 35.86], [1.97, 6.44, 35.88], [3.77, 7.16, 35.87], [1.95, 4.45, 35.84], [1.07, 9.16, 34.24], [4.68, 6.45, 34.33], [1.08, 7.15, 34.31], [4.65, 4.46, 34.31], [3.76, 9.2, 32.71], [2.0, 6.45, 32.76], [3.8, 7.16, 32.7], [1.92, 4.44, 32.61], [0.89, 9.05, 31.02], [4.96, 6.29, 31.44], [1.17, 7.14, 31.17], [4.57, 4.48, 31.19]], "largest_force_eV_per_A": 0.027}, "notes_on_the_results": {"warnings": ["Na₃AgO₂'s bare levels, and so the dipole, are those of its partly filled plane, and may be far from a real surface's. So may the line-up, where the crystals hardly bond.", "The joined cell has rearranged, moving an atom of Na in Na₃AgO₂ by 3.3 Å, and another search could end elsewhere."]}, "run_times": ["structure search with the learned potential PET-MAD and D3 (192 atoms): 712 s on 16 vCPUs (AMD EPYC).", "r²SCAN+rVV10 potentials and edges of a bulk crystal in our DFT code, 2 runs (4 to 12 atoms): 6 to 8 s each on 16 vCPUs (AMD EPYC, Intel Xeon).", "HSE06 band edges of a bulk crystal in our DFT code, 2 runs (4 to 12 atoms): 9 to 28 s each on 16 vCPUs (Intel Xeon).", "r²SCAN+rVV10 relaxation of a slab in our DFT code, 3 runs (96 to 192 atoms): 96 to 315 s each on 16 vCPUs (AMD EPYC, Intel Xeon).", "r²SCAN+rVV10 single point of a slab in our DFT code, 3 runs (96 to 192 atoms): 30 to 146 s each on 16 vCPUs (AMD EPYC, Intel Xeon)."]}